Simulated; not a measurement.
{"series": "Au clusters on α-cristobalite SiO₂(101) with 2.4 OSiMe₃ and 2.4 OH per nm²", "what_changes": "the number of atoms", "about": "These values are gathered from the members' own records, and the series may have further members that aren't given here. A pair of members is compared in the methods that have both. The methods disagree on it if two put it in opposite orders, each by more than any stated margin, and it's otherwise too close to tell if one is within that margin. Signs are counted likewise. A percentage is null where the mean size is within the margin. Agreement between methods doesn't show that they're right.", "quantities": [{"quantity": "heaped less flat, for the whole cluster (positive if flat is lower), in eV", "methods_and_checks": ["Slab DFT in our DFT code, on the lowest flat and heaped clusters that a search with learned potentials and DFT found. Each semilocal method relaxed those, and any hybrid's or VASP's values are single points. A positive binding is a gain. One that breaks or much stretches a bond of the slab counts as reacted, and is used only where no other was found, or where most clusters react. A cluster is heaped if an atom sits on top of others, or stands over 1.2 Å above one and clearly further from the slab, so an upright one counts. Any other is called flat, and can be tilted, puckered or even three-dimensional. Either may be a saddle. This method missed our own marks against measurements. In r²SCAN+rVV10, dimers' binding on metals had a median error of 47% (0.09 eV; always guessing the measured median gives 34%), too strong in 6 of 14, with the right sign in 10 of 11 changes over 0.1 eV. Lone atoms' binding, nearly all on metals, had a median error of 26% (0.53 eV; always guessing the measured median gives 15%), too strong in 21 of 26, with the right sign in 48 of 62 changes over 0.1 eV. Whether the flat cluster of six is the lower gave the observed wetting in 50 of 59 pairs, and wrongly said 'wets' in 9 and 'does not wet' in 0, while guessing that metals alone are wetted gets 50. No nitride, silica or passivated face was among these. The search can miss a form's lowest cluster, and the slab, its mesh or a sheet's cell can be too small. A search of twice the effort from another seed, on 25 random pairs whose surface mostly stays intact, ended over 0.1 eV lower for 8 of 129 structures and as much higher for 1 (by at most 1.2 eV, or 11% of that one's binding against free atoms). It found 6 forms that the first hadn't, and missed 3. With a denser mesh (and a metal one layer thicker) or a wider sheet, the binding per atom of 12 clusters of four against free atoms moved by at most 0.09 eV (2%). Heaped less flat moved by at most 0.11 eV (10% of its mean size), but for one case whose new search missed the lowest heap, by 2.0 eV."], "members": [{"member": "2 atoms", "note": "Its own record lists doubts.", "r²SCAN+rVV10": 0.42, "PBEsol": 0.56, "rev-vdW-DF2": 0.27, "HSE06+D3(BJ)": 0.29}, {"member": "4 atoms", "note": "Its flat form's atoms differ in height by 1.0 Å, so that form isn't a level layer. In PBEsol a structure is from another search. Its own record lists doubts.", "r²SCAN+rVV10": 0.06, "rev-vdW-DF2": 0.07, "HSE06+D3(BJ)": 0.05}, {"member": "5 atoms", "note": "Its flat form's atoms differ in height by 1.7 Å, so that form isn't a level layer. Its own record lists doubts.", "r²SCAN+rVV10": 0.02, "PBEsol": -0.01}, {"member": "6 atoms", "note": "Its flat form's atoms differ in height by 1.5 Å, so that form isn't a level layer. Its own record lists doubts.", "r²SCAN+rVV10": -0.4, "PBEsol": -0.63, "rev-vdW-DF2": -0.6, "HSE06+D3(BJ)": -0.52}], "agreement": {"margin": 0.05, "all methods": {"on_each_member's_sign": {"agree": 2, "disagree": 0, "too_close_to_tell": 2}, "on_each_pair's_order": {"agree": 5, "disagree": 0}}, "PBEsol against r²SCAN+rVV10": {"on_each_member's_sign": {"agree": 2, "disagree": 0, "too_close_to_tell": 1}, "on_each_pair's_order": {"agree": 3, "disagree": 0}, "mean_difference": -0.04, "mean_absolute_difference_as_percent_of_the_mean_size": 47.6, "mean_absolute_difference_in_changes_between_members_as_percent_of_their_mean_size": 45.1}, "rev-vdW-DF2 against r²SCAN+rVV10": {"on_each_member's_sign": {"agree": 3, "disagree": 0}, "on_each_pair's_order": {"agree": 3, "disagree": 0}, "mean_difference": -0.113, "mean_absolute_difference_as_percent_of_the_mean_size": 40.9, "mean_absolute_difference_in_changes_between_members_as_percent_of_their_mean_size": 25.6}, "HSE06+D3(BJ) against r²SCAN+rVV10": {"on_each_member's_sign": {"agree": 2, "disagree": 0, "too_close_to_tell": 1}, "on_each_pair's_order": {"agree": 3, "disagree": 0}, "mean_difference": -0.0867, "mean_absolute_difference_as_percent_of_the_mean_size": 29.5, "mean_absolute_difference_in_changes_between_members_as_percent_of_their_mean_size": 14.6}}}, {"quantity": "binding of the last atom, against a lone adatom, in eV", "methods_and_checks": ["Slab DFT in our DFT code, on the lowest flat and heaped clusters that a search with learned potentials and DFT found. Each semilocal method relaxed those, and any hybrid's or VASP's values are single points. A positive binding is a gain. One that breaks or much stretches a bond of the slab counts as reacted, and is used only where no other was found, or where most clusters react. A cluster is heaped if an atom sits on top of others, or stands over 1.2 Å above one and clearly further from the slab, so an upright one counts. Any other is called flat, and can be tilted, puckered or even three-dimensional. Either may be a saddle. This method missed our own marks against measurements. In r²SCAN+rVV10, dimers' binding on metals had a median error of 47% (0.09 eV; always guessing the measured median gives 34%), too strong in 6 of 14, with the right sign in 10 of 11 changes over 0.1 eV. Lone atoms' binding, nearly all on metals, had a median error of 26% (0.53 eV; always guessing the measured median gives 15%), too strong in 21 of 26, with the right sign in 48 of 62 changes over 0.1 eV. Whether the flat cluster of six is the lower gave the observed wetting in 50 of 59 pairs, and wrongly said 'wets' in 9 and 'does not wet' in 0, while guessing that metals alone are wetted gets 50. No nitride, silica or passivated face was among these. The search can miss a form's lowest cluster, and the slab, its mesh or a sheet's cell can be too small. A search of twice the effort from another seed, on 25 random pairs whose surface mostly stays intact, ended over 0.1 eV lower for 8 of 129 structures and as much higher for 1 (by at most 1.2 eV, or 11% of that one's binding against free atoms). It found 6 forms that the first hadn't, and missed 3. With a denser mesh (and a metal one layer thicker) or a wider sheet, the binding per atom of 12 clusters of four against free atoms moved by at most 0.09 eV (2%). Heaped less flat moved by at most 0.11 eV (10% of its mean size), but for one case whose new search missed the lowest heap, by 2.0 eV."], "members": [{"member": "2 atoms", "note": "Its own record lists doubts.", "r²SCAN+rVV10": 2.9, "PBEsol": 3.28, "rev-vdW-DF2": 2.75, "HSE06+D3(BJ)": 2.63}, {"member": "3 atoms", "note": "Its flat form's atoms differ in height by 0.8 Å, so that form isn't a level layer. In PBEsol a structure is from another search. Its own record lists doubts.", "r²SCAN+rVV10": 0.83, "PBEsol": 0.91, "rev-vdW-DF2": 0.78}, {"member": "4 atoms", "note": "Its flat form's atoms differ in height by 1.0 Å, so that form isn't a level layer. In PBEsol a structure is from another search. Its own record lists doubts.", "r²SCAN+rVV10": 2.47, "PBEsol": 2.69, "rev-vdW-DF2": 2.47}, {"member": "5 atoms", "note": "Its flat form's atoms differ in height by 1.7 Å, so that form isn't a level layer. Its own record lists doubts.", "r²SCAN+rVV10": 1.45, "PBEsol": 1.54, "rev-vdW-DF2": 1.35}, {"member": "6 atoms", "note": "In r²SCAN+rVV10 the lone adatom has sunk into the surface, while 3 of the 6 atoms of the cluster that the energies use lie over 1.5 Å higher. So its bindings against lone adatoms include the cost of bringing those up, and don't say how atoms bind when they meet on top of the surface. Its flat form's atoms differ in height by 1.5 Å, so that form isn't a level layer. Its own record lists doubts.", "r²SCAN+rVV10": 2.94, "PBEsol": 3.11, "rev-vdW-DF2": 2.89}], "agreement": {"margin": 0.05, "all methods": {"on_each_member's_sign": {"agree": 5, "disagree": 0}, "on_each_pair's_order": {"agree": 9, "disagree": 1}}, "PBEsol against r²SCAN+rVV10": {"on_each_member's_sign": {"agree": 5, "disagree": 0}, "on_each_pair's_order": {"agree": 9, "disagree": 0, "too_close_to_tell": 1}, "mean_difference": 0.188, "mean_absolute_difference_as_percent_of_the_mean_size": 8.9, "mean_absolute_difference_in_changes_between_members_as_percent_of_their_mean_size": 12.9}, "rev-vdW-DF2 against r²SCAN+rVV10": {"on_each_member's_sign": {"agree": 5, "disagree": 0}, "on_each_pair's_order": {"agree": 9, "disagree": 0, "too_close_to_tell": 1}, "mean_difference": -0.07, "mean_absolute_difference_as_percent_of_the_mean_size": 3.3, "mean_absolute_difference_in_changes_between_members_as_percent_of_their_mean_size": 6.2}}}, {"quantity": "energy per atom over the bulk metal, in eV", "methods_and_checks": ["Slab DFT in our DFT code, on the lowest flat and heaped clusters that a search with learned potentials and DFT found. Each semilocal method relaxed those, and any hybrid's or VASP's values are single points. A positive binding is a gain. One that breaks or much stretches a bond of the slab counts as reacted, and is used only where no other was found, or where most clusters react. A cluster is heaped if an atom sits on top of others, or stands over 1.2 Å above one and clearly further from the slab, so an upright one counts. Any other is called flat, and can be tilted, puckered or even three-dimensional. Either may be a saddle. This method missed our own marks against measurements. In r²SCAN+rVV10, dimers' binding on metals had a median error of 47% (0.09 eV; always guessing the measured median gives 34%), too strong in 6 of 14, with the right sign in 10 of 11 changes over 0.1 eV. Lone atoms' binding, nearly all on metals, had a median error of 26% (0.53 eV; always guessing the measured median gives 15%), too strong in 21 of 26, with the right sign in 48 of 62 changes over 0.1 eV. Whether the flat cluster of six is the lower gave the observed wetting in 50 of 59 pairs, and wrongly said 'wets' in 9 and 'does not wet' in 0, while guessing that metals alone are wetted gets 50. No nitride, silica or passivated face was among these. The search can miss a form's lowest cluster, and the slab, its mesh or a sheet's cell can be too small. A search of twice the effort from another seed, on 25 random pairs whose surface mostly stays intact, ended over 0.1 eV lower for 8 of 129 structures and as much higher for 1 (by at most 1.2 eV, or 11% of that one's binding against free atoms). It found 6 forms that the first hadn't, and missed 3. With a denser mesh (and a metal one layer thicker) or a wider sheet, the binding per atom of 12 clusters of four against free atoms moved by at most 0.09 eV (2%). Heaped less flat moved by at most 0.11 eV (10% of its mean size), but for one case whose new search missed the lowest heap, by 2.0 eV."], "members": [{"member": "2 atoms", "note": "Its own record lists doubts.", "r²SCAN+rVV10": 1.69, "PBEsol": 1.67, "rev-vdW-DF2": 1.54}, {"member": "3 atoms", "note": "Its flat form's atoms differ in height by 0.8 Å, so that form isn't a level layer. In PBEsol a structure is from another search. Its own record lists doubts.", "r²SCAN+rVV10": 1.89, "PBEsol": 1.91, "rev-vdW-DF2": 1.74}, {"member": "4 atoms", "note": "Its flat form's atoms differ in height by 1.0 Å, so that form isn't a level layer. In PBEsol a structure is from another search. Its own record lists doubts.", "r²SCAN+rVV10": 1.59, "PBEsol": 1.59, "rev-vdW-DF2": 1.42}, {"member": "5 atoms", "note": "Its flat form's atoms differ in height by 1.7 Å, so that form isn't a level layer. Its own record lists doubts.", "r²SCAN+rVV10": 1.61, "PBEsol": 1.62, "rev-vdW-DF2": 1.44}, {"member": "6 atoms", "note": "Its flat form's atoms differ in height by 1.5 Å, so that form isn't a level layer. Its own record lists doubts.", "r²SCAN+rVV10": 1.37, "PBEsol": 1.39, "rev-vdW-DF2": 1.21}], "agreement": {"margin": 0.04, "all methods": {"on_each_member's_sign": {"agree": 5, "disagree": 0}, "on_each_pair's_order": {"agree": 9, "disagree": 0, "too_close_to_tell": 1}}, "PBEsol against r²SCAN+rVV10": {"on_each_member's_sign": {"agree": 5, "disagree": 0}, "on_each_pair's_order": {"agree": 9, "disagree": 0, "too_close_to_tell": 1}, "mean_difference": 0.006, "mean_absolute_difference_as_percent_of_the_mean_size": 0.9, "mean_absolute_difference_in_changes_between_members_as_percent_of_their_mean_size": 8.8}, "rev-vdW-DF2 against r²SCAN+rVV10": {"on_each_member's_sign": {"agree": 5, "disagree": 0}, "on_each_pair's_order": {"agree": 9, "disagree": 0, "too_close_to_tell": 1}, "mean_difference": -0.16, "mean_absolute_difference_as_percent_of_the_mean_size": 9.8, "mean_absolute_difference_in_changes_between_members_as_percent_of_their_mean_size": 5.3}}}]}